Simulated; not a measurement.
{"material": "P4₂/mnm ZnF₂(101) on I4/mmm Bi₂O₂Se(112)", "family": "junctions of semiconductors and insulators", "design": {"substrate": "Bi2O2Se", "film": "ZnF2", "fit": 1}, "method": "One abrupt interface between two stoichiometric slabs in vacuum, at 0 K, with the film strained to the substrate. Indices are on the axes of each space group's standard setting. Each crystal was relaxed beforehand in r²SCAN+rVV10 in VASP. The learned potential PET-MAD ranked its faces and endings, and with D3 chose the arrangement, and but for magnetic metals and some other magnets set the film's thinning and inner displacements and each slab's far face, which DFT holds as they are. r²SCAN+rVV10 in our DFT code (PAW, 480 eV, dipole correction) relaxed up to 6 Å on each side of the interface, and the same atoms of each slab alone, for up to three pairs of endings. The values are those of the pair with the highest work of separation less the cost of its two cuts, which is the potential's less what the bare slabs gain in DFT. Band edges are those of the unstrained bulk crystals in HSE06, plus any spin–orbit shift, lined up by the atoms' potentials in each slab's middle, and followed to the interface along any field there. The spin–orbit shifts of Bi₂O₂Se are HSE06's own, on that build. They're how far the whole zone's edges move, against the mean potential, when the coupling is turned on. The spin–orbit shifts of ZnF₂ are from r²SCAN in VASP.", "check_against_measurements": {"summary": "The valence offsets were compared with published measurements on 103 pairs, whatever face was measured, and the conduction offsets on 40, many of them derived from measured gaps. They were 0.91 and 0.93 eV off (root mean square). Half of the valence offsets were within 0.38 eV, but 19 missed by over 1 eV, and the worst by 3.9 eV. Sorted afterwards, those with a face that is said to be made neutral by a partly filled plane, or with a warning of a field, did no better than predicting no change, and those with a gap of over 6 eV were about 1.2 eV off. The work and the dipole are unchecked. About a fifth of the library was added after this comparison: most of its magnets, ordered alloys and semimetals, every crystal of over 24 atoms, and those with Pr, Nd or a noble gas.", "properties": {"valence offset": {"bar": "missed, with a mean error in a change of 0.92 eV, against a bar of 0.35 and 1.76 for predicting no change", "least_change_taken_as_resolved": "0.95 eV"}, "conduction offset": {"bar": "missed, with a mean error in a change of 0.70 eV, against a bar of 0.35 and 1.42 for predicting no change", "least_change_taken_as_resolved": "0.95 eV"}}}, "known_limit": "Our DFT code often warns that a k-mesh, which is shifted off Γ, lacks the crystal's symmetry. For 107 bulk crystals with that warning, the HSE06 gaps were within 0.1 eV of VASP's. Its effect on the slabs is untested.", "warnings": ["Nothing tests how far the two crystals would react in time, or whether this interface could be grown. Other faces, endings or oxygen contents can give very different values."], "caution": "Some of these results are doubtful; see the notes after them.", "substrate": {"formula": "Bi2O2Se", "space_group": "I4/mmm", "lattice_lengths_A": [3.884, 3.884, 12.224], "face": "(112)", "cells_in_the_ending": 1, "outer_planes_before_relaxing": "Bi, O₂Se at 0.7 Å, Bi at 1.5 Å, Bi at 2.5 Å", "on_the_relaxed_bare_face": "each element's outermost atom lies at a depth of 0.0 Å for Bi, 0.4 Å for O and 0.4 Å for Se", "hse06_gap_eV": 0.86, "r2scan_rvv10_gap_without_spin_orbit_coupling_eV": 0.85, "spin_orbit_coupling_included": true, "bare_ionisation_energy_eV": 5.27, "bare_electron_affinity_eV": 4.41}, "film": {"formula": "ZnF2", "space_group": "P4_2/mnm", "lattice_lengths_A": [4.683, 4.683, 3.132], "face": "(101)", "cells_in_the_ending": 1, "outer_planes_before_relaxing": "F₂, Zn₂ at 0.8 Å, F₂ at 1.6 Å, F₂ at 2.6 Å", "on_the_relaxed_bare_face": "each element's outermost atom lies at a depth of 0.0 Å for F and 0.8 Å for Zn", "note": "The lattice lengths are the unstrained crystal's, and the bare levels the strained film's.", "hse06_gap_eV": 6.15, "r2scan_rvv10_gap_without_spin_orbit_coupling_eV": 4.2, "spin_orbit_coupling_included": true, "bare_ionisation_energy_eV": 9.99, "bare_electron_affinity_eV": 3.84}, "fit": "3 cells of ZnF₂(101) on 2 of Bi₂O₂Se(112), with [10-1] along [1-10], in 73.6 Å² and 216 atoms; the film is strained by −2.5% and −4.6% in the plane and +4.1% along its normal", "values": {"valence_offset_eV": -3.7, "conduction_offset_eV": 1.6, "work_of_separation_J_per_m2": 0.39, "shortest_distance_across_A": 2.53, "interface_dipole_eV": 1.02, "alignment": "straddling (type I), with the lower conduction edge in Bi₂O₂Se and the higher valence edge in Bi₂O₂Se"}, "standard_errors": {}, "definitions": {"valence_offset_eV": "The film's valence edge less the substrate's.", "conduction_offset_eV": "The film's conduction edge less the substrate's.", "work_of_separation_J_per_m2": "The energy to part the interface into two relaxed slabs, with the film still strained.", "shortest_distance_across_A": "The shortest distance between an atom of the substrate and one of the film.", "interface_dipole_eV": "How far joining raises the film's levels against the substrate's, from where a common vacuum level puts them."}, "search": ["the learned potential PET-MAD, with D3's dispersion, relaxed 32 placings, and has a work of separation of 0.46 J/m² for this one", "Bi₂O₂Se ends, before relaxing and in one cell of its face, in Bi, O₂Se at 0.7 Å, Bi at 1.5 Å, Bi at 2.5 Å", "ZnF₂ ends, before relaxing and in one cell of its face, in F₂, Zn₂ at 0.8 Å, F₂ at 1.6 Å, F₂ at 2.6 Å"], "other_endings": [], "bonding": "shortest distance across 2.53 Å (Zn–Se, the film's atom first); contacts within 1.17 times their covalent radii and 0.7 Å of both atoms' shortest: Zn–Se 1.4 per nm² at 2.53 Å", "structure": {"cell_A": [[5.494, 0.0, 0.0], [0.0, 13.402, 0.0], [0.0, 0.0, 53.76]], "symbols": "Bi O O Se Bi Bi O O Se Bi Bi O O Se Bi Bi O O Se Bi Bi O O Se Bi Bi O O Se Bi Bi O O Se Bi Bi O O Se Bi Bi O O Se Bi Bi O O Se Bi Bi O O Se Bi Bi O O Se Bi Bi O O Se Bi Bi O O Se Bi Bi O O Se Bi Bi O O Se Bi Bi O O Se Bi Bi O O Se Bi F F Zn Zn F F F F Zn Zn F F F F Zn Zn F F F F Zn Zn F F F F Zn Zn F F F F Zn Zn F F F F Zn Zn F F F F Zn Zn F F F F Zn Zn F F F F Zn Zn F F F F Zn Zn F F F F Zn Zn F F F F Zn Zn F F F F Zn Zn F F F F Zn Zn F F F F Zn Zn F F F F Zn Zn F F F F Zn Zn F F F F Zn Zn F F F F Zn Zn F F F F Zn Zn F F", "substrate_atoms": 90, "positions_from_the_learned_potential_A": [[2.74, 0.8, 6.52], [4.05, 5.79, 6.85], [1.43, 5.79, 6.85], [5.49, 2.23, 6.88], [2.74, 4.15, 7.49], [5.49, 6.31, 8.44], [1.4, 4.52, 9.26], [4.09, 4.52, 9.26], [2.75, 1.18, 9.24], [0.0, 2.85, 9.94], [2.75, 5.12, 11.04], [4.12, 3.41, 11.77], [1.37, 3.41, 11.77], [5.49, 0.05, 11.77], [2.75, 1.69, 12.51], [5.49, 3.99, 13.54], [1.37, 2.28, 14.28], [4.12, 2.28, 14.28], [2.75, 5.63, 14.28], [5.49, 0.57, 15.01], [2.75, 2.87, 16.05], [4.12, 1.15, 16.78], [1.37, 1.15, 16.78], [5.49, 4.5, 16.78], [2.75, 6.14, 17.52], [5.49, 1.74, 18.55], [1.37, 0.03, 19.29], [4.12, 0.03, 19.29], [2.75, 3.38, 19.29], [5.49, 5.01, 20.02], [2.75, 0.61, 21.06], [4.12, 5.6, 21.79], [1.37, 5.6, 21.79], [5.49, 2.25, 21.79], [2.75, 3.95, 22.56], [5.48, 6.2, 23.67], [1.39, 4.53, 24.34], [4.08, 4.55, 24.33], [2.76, 1.12, 24.27], [5.46, 2.73, 25.09], [2.71, 4.87, 26.16], [4.01, 3.19, 26.65], [1.39, 3.19, 26.73], [0.03, 0.08, 26.56], [2.69, 1.49, 27.02], [2.74, 7.5, 6.52], [4.05, 12.49, 6.85], [1.43, 12.5, 6.85], [5.49, 8.93, 6.88], [2.74, 10.85, 7.49], [5.49, 13.01, 8.44], [1.4, 11.22, 9.26], [4.09, 11.22, 9.26], [2.75, 7.88, 9.24], [0.0, 9.56, 9.94], [2.75, 11.82, 11.04], [4.12, 10.11, 11.77], [1.37, 10.11, 11.77], [5.49, 6.76, 11.77], [2.75, 8.39, 12.51], [5.49, 10.69, 13.54], [1.37, 8.98, 14.28], [4.12, 8.98, 14.28], [2.75, 12.33, 14.28], [5.49, 7.27, 15.01], [2.75, 9.57, 16.05], [4.12, 7.85, 16.78], [1.37, 7.85, 16.78], [5.49, 11.2, 16.78], [2.75, 12.84, 17.52], [5.49, 8.44, 18.55], [1.37, 6.73, 19.29], [4.12, 6.73, 19.29], [2.75, 10.08, 19.29], [5.49, 11.72, 20.02], [2.75, 7.32, 21.06], [4.12, 12.3, 21.79], [1.37, 12.3, 21.79], [5.49, 8.95, 21.79], [2.75, 10.63, 22.53], [0.01, 12.88, 23.67], [1.41, 11.22, 24.3], [4.1, 11.2, 24.31], [2.75, 7.82, 24.32], [0.02, 9.4, 25.16], [2.76, 11.59, 26.06], [4.08, 9.97, 26.75], [1.47, 9.96, 26.69], [0.0, 6.81, 26.79], [2.79, 8.27, 27.18], [1.27, 7.05, 47.24], [4.01, 6.44, 47.24], [2.43, 5.76, 46.4], [5.18, 7.73, 46.4], [3.52, 8.71, 45.67], [0.78, 9.25, 45.67], [5.09, 7.02, 44.51], [2.34, 6.47, 44.51], [0.71, 5.6, 43.75], [3.45, 7.89, 43.75], [1.85, 8.73, 42.9], [4.6, 9.23, 42.9], [3.4, 6.98, 41.87], [0.65, 6.51, 41.88], [4.54, 5.63, 41.03], [1.8, 7.86, 41.03], [0.2, 8.74, 40.19], [2.94, 9.21, 40.19], [1.7, 6.98, 39.16], [4.44, 6.51, 39.16], [2.85, 5.63, 38.32], [0.1, 7.86, 38.32], [3.99, 8.74, 37.48], [1.25, 9.21, 37.48], [5.49, 6.98, 36.45], [2.75, 6.51, 36.45], [1.15, 5.63, 35.61], [3.9, 7.86, 35.61], [2.3, 8.74, 34.77], [5.04, 9.21, 34.77], [3.84, 7.03, 33.69], [1.09, 6.47, 33.7], [4.96, 5.64, 32.92], [2.2, 7.85, 32.91], [0.58, 8.7, 32.06], [3.32, 9.26, 32.13], [2.15, 7.01, 30.91], [4.89, 6.43, 30.91], [3.22, 5.46, 30.25], [0.46, 7.92, 30.19], [4.33, 8.69, 29.41], [1.7, 9.21, 29.38], [1.27, 11.52, 47.24], [4.01, 10.91, 47.24], [2.43, 10.23, 46.4], [5.18, 12.19, 46.4], [3.52, 13.17, 45.67], [0.78, 0.32, 45.67], [5.09, 11.48, 44.51], [2.34, 10.94, 44.51], [0.71, 10.07, 43.75], [3.45, 12.36, 43.75], [1.85, 13.2, 42.9], [4.6, 0.29, 42.9], [3.4, 11.45, 41.87], [0.65, 10.98, 41.88], [4.54, 10.09, 41.03], [1.8, 12.33, 41.03], [0.2, 13.21, 40.19], [2.94, 0.28, 40.19], [1.7, 11.45, 39.16], [4.44, 10.98, 39.16], [2.85, 10.09, 38.32], [0.1, 12.33, 38.32], [3.99, 13.21, 37.48], [1.25, 0.28, 37.48], [5.49, 11.45, 36.45], [2.75, 10.98, 36.45], [1.15, 10.09, 35.61], [3.9, 12.33, 35.61], [2.3, 13.21, 34.77], [5.04, 0.28, 34.77], [3.84, 11.48, 33.69], [1.1, 10.92, 33.69], [4.97, 10.09, 32.92], [2.2, 12.32, 32.93], [0.58, 13.18, 32.12], [3.32, 0.34, 32.17], [2.13, 11.54, 30.89], [4.93, 10.92, 30.94], [3.24, 10.04, 30.3], [0.44, 12.5, 30.23], [4.28, 13.12, 29.46], [1.61, 0.43, 29.44], [1.27, 2.58, 47.24], [4.01, 1.97, 47.24], [2.43, 1.29, 46.4], [5.18, 3.26, 46.4], [3.52, 4.24, 45.67], [0.78, 4.78, 45.67], [5.09, 2.55, 44.51], [2.34, 2.0, 44.51], [0.71, 1.13, 43.75], [3.45, 3.42, 43.75], [1.85, 4.26, 42.9], [4.6, 4.76, 42.9], [3.4, 2.51, 41.87], [0.65, 2.04, 41.88], [4.54, 1.16, 41.03], [1.8, 3.39, 41.03], [0.2, 4.27, 40.19], [2.94, 4.75, 40.19], [1.7, 2.51, 39.16], [4.44, 2.04, 39.16], [2.85, 1.16, 38.32], [0.1, 3.39, 38.32], [3.99, 4.27, 37.48], [1.25, 4.75, 37.48], [5.49, 2.51, 36.45], [2.75, 2.04, 36.45], [1.15, 1.16, 35.61], [3.9, 3.39, 35.61], [2.3, 4.27, 34.77], [5.04, 4.75, 34.77], [3.85, 2.57, 33.7], [1.11, 2.02, 33.71], [4.98, 1.19, 32.93], [2.2, 3.41, 32.92], [0.6, 4.27, 32.07], [3.33, 4.8, 32.13], [2.17, 2.65, 30.9], [4.94, 2.0, 30.94], [3.23, 1.09, 30.35], [0.49, 3.57, 30.18], [4.36, 4.17, 29.38], [1.69, 4.83, 29.26]], "relaxed_positions_A": [[2.74, 0.8, 6.52], [4.05, 5.79, 6.85], [1.43, 5.79, 6.85], [5.49, 2.23, 6.88], [2.74, 4.15, 7.49], [5.49, 6.31, 8.44], [1.4, 4.52, 9.26], [4.09, 4.52, 9.26], [2.75, 1.18, 9.24], [0.0, 2.85, 9.94], [2.75, 5.12, 11.04], [4.12, 3.41, 11.77], [1.37, 3.41, 11.77], [5.49, 0.05, 11.77], [2.75, 1.69, 12.51], [5.49, 3.99, 13.54], [1.37, 2.28, 14.28], [4.12, 2.28, 14.28], [2.75, 5.63, 14.28], [5.49, 0.57, 15.01], [2.75, 2.87, 16.05], [4.12, 1.15, 16.78], [1.37, 1.15, 16.78], [5.49, 4.5, 16.78], [2.75, 6.14, 17.52], [5.49, 1.74, 18.55], [1.37, 0.03, 19.29], [4.12, 0.03, 19.29], [2.75, 3.38, 19.29], [5.49, 5.01, 20.02], [2.75, 0.61, 21.06], [4.12, 5.6, 21.79], [1.37, 5.6, 21.79], [5.49, 2.25, 21.79], [2.74, 3.92, 22.59], [5.47, 6.2, 23.54], [1.39, 4.54, 24.36], [4.1, 4.56, 24.33], [2.76, 1.13, 24.27], [5.44, 2.76, 25.09], [2.69, 4.89, 26.16], [3.99, 3.2, 26.63], [1.36, 3.21, 26.73], [0.05, 0.07, 26.59], [2.66, 1.51, 27.02], [2.74, 7.5, 6.52], [4.05, 12.49, 6.85], [1.43, 12.5, 6.85], [5.49, 8.93, 6.88], [2.74, 10.85, 7.49], [5.49, 13.01, 8.44], [1.4, 11.22, 9.26], [4.09, 11.22, 9.26], [2.75, 7.88, 9.24], [0.0, 9.56, 9.94], [2.75, 11.82, 11.04], [4.12, 10.11, 11.77], [1.37, 10.11, 11.77], [5.49, 6.76, 11.77], [2.75, 8.39, 12.51], [5.49, 10.69, 13.54], [1.37, 8.98, 14.28], [4.12, 8.98, 14.28], [2.75, 12.33, 14.28], [5.49, 7.27, 15.01], [2.75, 9.57, 16.05], [4.12, 7.85, 16.78], [1.37, 7.85, 16.78], [5.49, 11.2, 16.78], [2.75, 12.84, 17.52], [5.49, 8.44, 18.55], [1.37, 6.73, 19.29], [4.12, 6.73, 19.29], [2.75, 10.08, 19.29], [5.49, 11.72, 20.02], [2.75, 7.32, 21.06], [4.12, 12.3, 21.79], [1.37, 12.3, 21.79], [5.49, 8.95, 21.79], [2.77, 10.64, 22.51], [0.03, 12.88, 23.66], [1.43, 11.2, 24.31], [4.14, 11.17, 24.3], [2.81, 7.77, 24.43], [0.09, 9.46, 25.18], [2.83, 11.62, 26.06], [4.17, 10.04, 26.77], [1.54, 10.0, 26.7], [0.12, 6.84, 27.24], [2.88, 8.34, 27.23], [1.18, 7.04, 47.17], [3.92, 6.43, 47.17], [2.34, 5.75, 46.33], [5.09, 7.71, 46.33], [3.43, 8.69, 45.59], [0.69, 9.24, 45.59], [4.99, 7.0, 44.43], [2.25, 6.46, 44.43], [0.62, 5.58, 43.67], [3.36, 7.88, 43.67], [1.76, 8.72, 42.83], [4.51, 9.21, 42.83], [3.3, 6.97, 41.79], [0.56, 6.5, 41.8], [4.45, 5.61, 40.96], [1.71, 7.85, 40.95], [0.11, 8.73, 40.11], [2.85, 9.2, 40.11], [1.61, 6.97, 39.08], [4.35, 6.5, 39.09], [2.75, 5.61, 38.24], [0.01, 7.85, 38.24], [3.9, 8.73, 37.4], [1.15, 9.2, 37.4], [5.4, 6.97, 36.37], [2.65, 6.5, 36.38], [1.06, 5.61, 35.53], [3.8, 7.85, 35.53], [2.21, 8.73, 34.69], [4.95, 9.2, 34.69], [3.7, 7.01, 33.62], [0.99, 6.47, 33.66], [4.88, 5.7, 32.8], [2.06, 7.82, 32.74], [0.46, 8.65, 31.96], [3.17, 9.29, 32.13], [2.04, 6.97, 30.77], [4.81, 6.42, 30.83], [3.16, 5.45, 30.19], [0.39, 7.66, 29.62], [4.23, 8.79, 29.41], [1.59, 9.25, 29.34], [1.18, 11.5, 47.17], [3.92, 10.89, 47.17], [2.34, 10.22, 46.33], [5.09, 12.18, 46.33], [3.43, 13.16, 45.59], [0.69, 0.3, 45.59], [4.99, 11.47, 44.43], [2.25, 10.93, 44.43], [0.62, 10.05, 43.67], [3.36, 12.35, 43.67], [1.76, 13.18, 42.83], [4.51, 0.28, 42.83], [3.3, 11.43, 41.79], [0.56, 10.96, 41.8], [4.45, 10.08, 40.96], [1.71, 12.31, 40.95], [0.11, 13.19, 40.11], [2.85, 0.26, 40.11], [1.61, 11.43, 39.08], [4.35, 10.96, 39.09], [2.75, 10.08, 38.24], [0.01, 12.31, 38.24], [3.9, 13.19, 37.4], [1.15, 0.26, 37.4], [5.4, 11.43, 36.37], [2.65, 10.96, 36.38], [1.06, 10.08, 35.53], [3.8, 12.31, 35.53], [2.21, 13.19, 34.69], [4.95, 0.26, 34.69], [3.77, 11.43, 33.66], [1.0, 10.93, 33.65], [4.91, 10.03, 32.81], [2.14, 12.26, 32.85], [0.53, 13.2, 32.08], [3.26, 0.3, 32.14], [2.0, 11.56, 30.87], [4.76, 11.0, 30.96], [3.09, 10.03, 30.31], [0.3, 12.5, 30.19], [4.14, 13.1, 29.4], [1.48, 0.45, 29.43], [1.18, 2.57, 47.17], [3.92, 1.96, 47.17], [2.34, 1.28, 46.33], [5.09, 3.24, 46.33], [3.43, 4.22, 45.59], [0.69, 4.77, 45.59], [4.99, 2.54, 44.43], [2.25, 1.99, 44.43], [0.62, 1.12, 43.67], [3.36, 3.41, 43.67], [1.76, 4.25, 42.83], [4.51, 4.75, 42.83], [3.3, 2.5, 41.79], [0.56, 2.03, 41.8], [4.45, 1.15, 40.96], [1.71, 3.38, 40.95], [0.11, 4.26, 40.11], [2.85, 4.73, 40.11], [1.61, 2.5, 39.08], [4.35, 2.03, 39.09], [2.75, 1.15, 38.24], [0.01, 3.38, 38.24], [3.9, 4.26, 37.4], [1.15, 4.73, 37.4], [5.4, 2.5, 36.37], [2.65, 2.03, 36.38], [1.06, 1.15, 35.53], [3.8, 3.38, 35.53], [2.21, 4.26, 34.69], [4.95, 4.73, 34.69], [3.73, 2.53, 33.65], [1.0, 2.04, 33.69], [4.9, 1.2, 32.86], [2.11, 3.4, 32.85], [0.48, 4.26, 32.02], [3.24, 4.8, 32.08], [2.07, 2.59, 30.93], [4.83, 1.97, 30.9], [3.11, 1.04, 30.32], [0.4, 3.51, 30.13], [4.27, 4.11, 29.35], [1.64, 4.7, 29.25]], "largest_force_eV_per_A": 0.066}, "notes_on_the_results": {"warnings": ["The comparison with measurements had no search of the whole zone, and took every spin–orbit shift from r²SCAN, so it doesn't test how the edges of Bi₂O₂Se are found here."]}, "run_times": ["structure search with the learned potential PET-MAD and D3 (216 atoms): 742 s on 16 vCPUs (AMD EPYC).", "r²SCAN+rVV10 potentials and edges of a bulk crystal in our DFT code, 2 runs (5 to 6 atoms): 5 s each on 16 vCPUs (AMD EPYC).", "HSE06 band edges of a bulk crystal in our DFT code, 2 runs (5 to 6 atoms): 6 to 7 s each on 16 vCPUs (AMD EPYC).", "r²SCAN+rVV10 relaxation of a slab in our DFT code, 3 runs (90 to 216 atoms): 90 to 2,767 s each on 16 vCPUs (AMD EPYC).", "r²SCAN+rVV10 single point of a slab in our DFT code, 3 runs (90 to 216 atoms): 67 to 362 s each on 16 vCPUs (AMD EPYC, Intel Xeon).", "HSE06 band edges of Bi₂O₂Se, at listed points and over the zone, in our DFT code (5 atoms): 14 s on 16 vCPUs (AMD EPYC).", "HSE06 band edges of Bi₂O₂Se over the zone, without and with spin–orbit coupling, each started from r²SCAN, in our DFT code (5 atoms): 34 s on 16 vCPUs (Intel Xeon).", "HSE06 band edges of ZnF₂, at listed points and over the zone, in our DFT code (6 atoms): 7 s on 16 vCPUs (AMD EPYC)."]}